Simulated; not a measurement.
{"formula": "Mg5Si3", "space_group": "P4/ncc", "property": "orbital make-up of the electronic states", "method": {"name": "r²SCAN, with Löwdin's projections of the states", "program": "our DFT code", "known_error": "In our tests on 61 crystals, our DFT code and VASP agreed within 0.05 eV on a centre and 1 point on a share nine times in ten, but another choice of orbitals often changes a share by 10 to 60% of itself, and typically moves a centre by 0.1 eV, or by 0.3 for an early metal's d and 0.7 for a metal's p."}, "notes": ["Our DFT code projects the states on free atoms' orbitals, made orthogonal by Löwdin's method, and our own script averages over energy, so counts and shares are approximate.", "A shell's centre is the mean energy of the middle 80% of its filled states, over all its element's atoms, and its marks are the means around their 10% and 90% points. Its count includes its share of the bonds, so a formally empty shell has one too.", "Energies are from the Fermi level, and states are counted down to −17 eV. A shell may have gaps between its marks, so its centre is a mean and needn't be a level. Weight in a distant band can pull a mark far out, and the centre too.", "Densities of states are of both spins, and are converged to about 5%, except beside narrow peaks and in dips. Those at the Fermi level are averaged over about 0.1 eV, so beside a steep edge they take in its tail."], "caution": "Some of these results are doubtful; see the notes after them.", "values": {"filled_shells": {"Si 3p": {"electrons_per_atom": 4.1, "centre_eV": -2.89, "lower_mark_eV": -5.8, "upper_mark_eV": -0.7}}, "states_at_the_fermi_level_per_eV_per_atom": 0.26, "mean_states_per_eV_per_atom_in_ranges_from_the_fermi_level": {"−1.5 to 0 eV": 0.33, "−0.3 to 0 eV": 0.35, "0 to 0.3 eV": 0.25, "0 to 1.5 eV": 0.27}, "shares_at_the_fermi_level_percent": {"Si 3p": 59, "the rest": 41}, "states_at_the_fermi_level_per_eV_per_atom_of_its_element": {"Si 3p": 0.41}}, "structure": {"origin_choice": 2, "cell": {"a": 6.744, "c": 13.607}, "sites": [["Mg", "4c", 0.25, 0.25, 0.2301], ["Mg", "16g", 0.0616, 0.5818, 0.104], ["Si", "4c", 0.25, 0.25, 0.0089], ["Si", "8f", 0.127, 0.873, 0.25]], "relaxed_in": "r²SCAN", "starting_structure": "a guess, made by putting other elements into another crystal's structure, and relaxing or resizing it with learned potentials"}, "ground_state": {"method": "r²SCAN", "program": "our DFT code", "energy_above_hull_meV_per_atom": 130, "magnetic_order": "none"}, "notes_on_the_results": {"notes": ["Within 1.5 eV of the Fermi level the density of states, per eV and atom and averaged over about 0.1 eV, is highest (0.46) at −1.25 eV. Within 1.5 eV of the Fermi level it is lowest (0.091) at +0.95 eV.", "The rest of the states lies in shells that aren't named, such as most elements' outer s, or in no orbital, as between the atoms. At the Fermi level it is so large that the named shells are a poor description. Most metals' empty p shells aren't projected on, so their neighbours' counts and shares take in part of that weight."]}, "run_times": {"this_property": ["Our DFT code, r²SCAN single point with density of states (32 atoms, 108 k-points, 500-point k-mesh for the density of states): 37 s on 16 vCPUs (AMD EPYC)."]}}